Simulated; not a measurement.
{"title": "On GaN(0001), with three F for every four top Ga atoms, one Ga atom takes 3 acac in exchange for the surface's halide", "sort": "ligand exchange", "series": [{"series": "On fluorides and fluorinated surfaces, a metal atom takes 3 acac in exchange for the surface's halide", "what_changes": "the surface", "here": "GaN(0001), with three F for every four top Ga atoms"}, {"series": "On GaN(0001), with three F for every four top Ga atoms, one Ga atom takes 3 of an anionic ligand in exchange for the surface's halide", "what_changes": "the ligand", "here": "acac"}, {"series": "On GaN(0001), with three F for every four top Ga atoms, one Ga atom takes one acac after another", "what_changes": "their number", "here": 3}, {"series": "On fluorides and fluorinated surfaces, a metal atom takes as many acac as its valence", "what_changes": "the surface", "here": "GaN(0001), with three F for every four top Ga atoms"}], "method": "The structures were to be converged with r²SCAN+rVV10 on a slab, in the DFT code, after any search for them with a learned potential.", "no_result": "In 144 relaxations, from the site as it was prepared, the potential found no minimum for the Ga atom with 3 acac on it, or for a state on the way to it. Most often a ligand was no longer bonded to the reacting atom.", "run_times": ["r²SCAN+rVV10 relaxation, with the learned potential PET-MAD choosing the steps (152 atoms): 86 s on 16 vCPUs (Intel Xeon).", "r²SCAN+rVV10 single point, with a search for lower electronic states (152 atoms): 97 s on 16 vCPUs (AMD EPYC).", "search for low forms with the learned potential PET-MAD and D3(BJ), 3 runs (152 to 165 atoms): 2,210 to 3,338 s each on 16 vCPUs (AMD EPYC, Intel Xeon).", "rev-vdW-DF2 single point, with a search for lower electronic states (152 atoms): 170 s on 16 vCPUs (Intel Xeon).", "RPBE single point, with a search for lower electronic states (152 atoms): 164 s on 16 vCPUs (Intel Xeon).", "HSE06-D3(BJ) single point, with a search for lower electronic states (152 atoms): 371 s on 16 vCPUs (AMD EPYC).", "ωB97M-V single point, with a search for lower electronic states (152 atoms): 1,435 s on 16 vCPUs (Intel Xeon).", "search for a molecule's low forms with the learned potential OrbMol-v2, 4 runs (2 to 29 atoms): 16 to 932 s each on 8 vCPUs (AMD EPYC).", "r²SCAN+rVV10 relaxation of a molecule in the DFT code, with the learned potential OrbMol-v2 choosing the steps, 4 runs (2 to 29 atoms): 12 to 823 s each on 16 vCPUs (AMD EPYC).", "r²SCAN+rVV10 single point of a molecule in the DFT code, with a search for lower electronic states, 3 runs (2 to 16 atoms): 32 to 53 s each on 8 vCPUs (AMD EPYC).", "rev-vdW-DF2 single point of a molecule in the DFT code, with a search for lower electronic states, 3 runs (2 to 16 atoms): 18 to 34 s each on 8 vCPUs (AMD EPYC).", "RPBE single point of a molecule in the DFT code, with a search for lower electronic states, 3 runs (2 to 16 atoms): 9 to 20 s each on 8 vCPUs (AMD EPYC).", "HSE06-D3(BJ) single point of a molecule in the DFT code, with a search for lower electronic states, 3 runs (15 to 29 atoms): 13 to 19 s each on one H200.", "ωB97M-V single point of a molecule in the DFT code, with a search for lower electronic states, 3 runs (15 to 29 atoms): 21 to 29 s each on one H200.", "HSE06-D3(BJ) single point of a molecule in the DFT code, with a search for lower electronic states (2 atoms): 19 s on 8 vCPUs (AMD EPYC).", "ωB97M-V single point of a molecule in the DFT code, with a search for lower electronic states (2 atoms): 66 s on 8 vCPUs (AMD EPYC).", "r²SCAN+rVV10 single point of a molecule in the DFT code, with a search for lower electronic states (29 atoms): 47 s on 16 vCPUs (AMD EPYC).", "rev-vdW-DF2 single point of a molecule in the DFT code, with a search for lower electronic states (29 atoms): 32 s on 16 vCPUs (AMD EPYC).", "RPBE single point of a molecule in the DFT code, with a search for lower electronic states (29 atoms): 17 s on 16 vCPUs (AMD EPYC)."]}